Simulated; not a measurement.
{"formula": "Sc6Ge5", "space_group": "Ibam", "property": "orbital make-up of the electronic states", "method": {"name": "r²SCAN, with Löwdin's projections of the states", "program": "our DFT code", "known_error": "In our tests on 61 crystals, our DFT code and VASP agreed within 0.05 eV on a centre and 1 point on a share nine times in ten, but another choice of orbitals often changes a share by 10 to 60% of itself, and typically moves a centre by 0.1 eV, or by 0.3 for an early metal's d and 0.7 for a metal's p."}, "notes": ["Our DFT code projects the states on free atoms' orbitals, made orthogonal by Löwdin's method, and our own script averages over energy, so counts and shares are approximate.", "A shell's centre is the mean energy of the middle 80% of its filled states, over all its element's atoms, and its marks are the means around their 10% and 90% points. Its count includes its share of the bonds, so a formally empty shell has one too.", "Energies are from the Fermi level, and states are counted down to −17 eV. A shell may have gaps between its marks, so its centre is a mean and needn't be a level. Weight in a distant band can pull a mark far out, and the centre too.", "Densities of states are of both spins, and are converged to about 5%, except beside narrow peaks and in dips. Those at the Fermi level are averaged over about 0.1 eV, so beside a steep edge they take in its tail.", "The rest of the states lies in shells that aren't named, such as most elements' outer s, or in no orbital, as between the atoms. Most metals' empty p shells aren't projected on, so their neighbours' counts and shares take in part of that weight.", "The d shell of Sc is wide enough to take in part of the neighbours' states, so its weight in the filled states and at the Fermi level can be too high."], "structure": {"cell": {"a": 8.247, "b": 17.974, "c": 5.853}, "sites": [["Sc", "8g", 0, 0.3037, 0.25], ["Sc", "8j", 0.1164, 0.139, 0], ["Sc", "8j", 0.2318, 0.4434, 0], ["Ge", "4a", 0, 0, 0.25], ["Ge", "8j", 0.0949, 0.5777, 0], ["Ge", "8j", 0.1939, 0.7959, 0]], "relaxed_in": "r²SCAN", "starting_structure": "a guess, made by putting other elements into another crystal's structure, and relaxing or resizing it with learned potentials"}, "values": {"filled_shells": {"Sc 3d": {"electrons_per_atom": 1.8, "centre_eV": -1.66, "lower_mark_eV": -5.9, "upper_mark_eV": -0.3}, "Ge 4s": {"electrons_per_atom": 1.4, "centre_eV": -8.27, "lower_mark_eV": -9.5, "upper_mark_eV": -5.8}, "Ge 4p": {"electrons_per_atom": 3.2, "centre_eV": -2.13, "lower_mark_eV": -4.2, "upper_mark_eV": -0.7}}, "states_at_the_fermi_level_per_eV_per_atom": 0.5, "mean_states_per_eV_per_atom_in_ranges_from_the_fermi_level": {"−1.5 to 0 eV": 0.7, "−0.3 to 0 eV": 0.59, "0 to 0.3 eV": 0.3, "0 to 1.5 eV": 0.54}, "shares_at_the_fermi_level_percent": {"Sc 3d": 66, "Ge 4p": 28, "Ge 4s": 1, "the rest": 4}, "states_at_the_fermi_level_per_eV_per_atom_of_its_element": {"Sc 3d": 0.61, "Ge 4s": 0.014, "Ge 4p": 0.31}}, "ground_state": {"method": "r²SCAN", "program": "our DFT code", "energy_above_hull_meV_per_atom": 34, "magnetic_order": "none"}, "notes_on_the_results": {"notes": ["Within 1.5 eV of the Fermi level the density of states, per eV and atom and averaged over about 0.1 eV, is highest (0.95) at the lower end of that range. Within 1.5 eV of the Fermi level it is lowest (0.16) at +0.30 eV."]}, "run_times": {"this_property": ["Our DFT code, r²SCAN single point with density of states (22 atoms, 7×7×7 k-mesh, 12×12×12 k-mesh for the density of states): 2.9 min on 16 vCPUs (AMD EPYC)."]}}